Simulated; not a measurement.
{"formula": "YMoGe3", "space_group": "P6_3/mmc", "property": "Bader charges", "method": {"name": "r²SCAN, with Bader's analysis of the density", "program": "our DFT code", "known_error": "In our tests on over 100 crystals, our DFT code's and VASP's mean charges of an element differed by 0.01 e in the median, and by about 0.3 e at most, in perchlorates, where our DFT code's match a calculation with all the electrons."}, "notes": ["A Bader charge is not an oxidation state: in a salt it's usually smaller, and in an alloy it also counts how the atoms share the space.", "Our own script averages the atoms' charges, and gives any maximum of the density on a bond between two like atoms of a non-metal or metalloid to those atoms.", "Electrons between the atoms, as in an electride, count as an atom's unless the density has a maximum there."], "structure": {"cell": {"a": 6.206, "c": 5.667}, "sites": [["Y", "2c", "1/3", "2/3", 0.25], ["Mo", "2a", 0, 0, 0], ["Ge", "6h", 0.8002, 0.6004, 0.25]], "relaxed_in": "r²SCAN", "starting_structure": "a guess, made by putting other elements into a structure that a learned potential had relaxed, and scaling its cell"}, "values": {"mean_charges_e": {"Y": 1.75, "Mo": 0.35, "Ge": -0.7}, "mean_basin_volumes_Å3": {"Y": 15.8, "Mo": 16.4, "Ge": 20.8}}, "ground_state": {"method": "r²SCAN", "program": "our DFT code", "energy_above_hull_meV_per_atom": 135, "magnetic_order": "none"}, "run_times": {"this_property": ["Our DFT code, r²SCAN single point with Bader charges (10 atoms, 576 k-points): 25 s on 4 vCPUs (AMD EPYC)."]}}